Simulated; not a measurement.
{"material": "Pnma TiSi(110) on Pn-3m Cu₂O(110)", "family": "metals on semiconductors and insulators", "design": {"substrate": "Cu2O", "film": "TiSi", "fit": 1}, "method": "One abrupt interface between two stoichiometric slabs in vacuum, at 0 K, with the film strained to the substrate. Indices are on the axes of each space group's standard setting. Each crystal was relaxed beforehand in r²SCAN+rVV10 in VASP. The learned potential PET-MAD ranked its faces and endings, and with D3 chose the arrangement, and but for magnetic metals and some other magnets set the film's thinning and inner displacements and each slab's far face, which DFT holds as they are. r²SCAN+rVV10 in our DFT code (PAW, 480 eV, dipole correction) relaxed up to 6 Å on each side of the interface, and the same atoms of each slab alone, for up to three pairs of endings. The values are those of the pair with the highest work of separation less the cost of its two cuts, which is the potential's less what the bare slabs gain in DFT. Band edges are those of the unstrained bulk crystals in HSE06, plus any spin–orbit shift from r²SCAN in VASP, lined up by the atoms' potentials in each slab's middle, and followed to the interface along any field there.", "check_against_measurements": {"summary": "The barriers were compared with published measurements on 249 pairs, whatever face was measured and with a pair's two barriers related by its measured gap, and were 0.45 eV off for electrons and 0.53 for holes (root mean square), with the largest misses on wide gaps. Their differences between two substrates under one metal beat predicting none, though for electrons only narrowly without the gaps of over 5 eV, but those between two metals on one substrate didn't: they were 0.44 eV off against 0.38, though 70% of those measured at 0.2 eV or more had the right sign. The works were compared with those of 62 pairs, mostly from liquid drops on ceramics or glass and then raised by 28% (the median by which the solid metals' calculated surface energies exceed their liquids' measured surface tensions), and were 0.76 J/m² too high on average, most of all on nitrides, SiC and diamond, and their differences were worse than predicting none (1.04 against 0.54 J/m²). The dipole is unchecked. Where two metals' barriers were calculated to differ by 0.65 eV or more, the measured difference was typically a third of that, so a ranking of metals is the calculation's, and may not hold in real contacts. The 25 electron barriers that were calculated at 0.6 eV or less, with 1.5 eV or more for holes, were 0.5 eV too low on average. About a fifth of the library was added after this comparison: most of its magnets, ordered alloys and semimetals, every crystal of over 24 atoms, and those with Pr, Nd or a noble gas. Eleven electron barriers with those metals, seven of them Cr's, were then 0.77 eV off, or 0.43 without Cr on BN, which was 2.2 eV too low. Three more were stopped unfinished.", "properties": {"electron barrier": {"bar": "missed, with an error in a change of substrate of 0.63 eV, against a bar of 0.40 and 1.31 for predicting no change", "least_change_taken_as_resolved": "0.65 eV"}, "hole barrier": {"bar": "missed, with an error in a change of substrate of 0.80 eV, against a bar of 0.40 and 1.71 for predicting no change", "least_change_taken_as_resolved": "0.8 eV"}}, "failed": {"a barrier's change between two metals on one substrate": "an error of 0.44 eV, against a bar of 0.40 and 0.38 for predicting no change", "work of separation": "an error in a change of 1.04 J/m², against a bar of 0.45 and 0.54 for predicting no change"}}, "known_limit": "Against measurements of liquid metals on crystals with a gap, this method's works of separation did worse than predicting no change. They are those of ideal, clean faces, and can be many times the measured ones, above all on diamond, SiC and nitrides.", "warnings": ["Nothing tests how far the two crystals would react in time, or whether this interface could be grown. Other faces, endings or oxygen contents can give very different values."], "caution": "Some of these results are doubtful; see the notes after them.", "substrate": {"formula": "Cu2O", "space_group": "Pn-3m", "lattice_lengths_A": [4.24, 4.24, 4.24], "face": "(110)", "cells_in_the_ending": 1, "outer_planes_before_relaxing": "Cu, Cu₂O₂ at 1.5 Å, Cu₂ at 3.0 Å (the cut goes through a plane of Cu₂, and leaves it partly filled, with Cu)", "on_the_relaxed_bare_face": "each element's outermost atom lies at a depth of 0.0 Å for O and 0.4 Å for Cu", "hse06_gap_eV": 1.95, "r2scan_rvv10_gap_without_spin_orbit_coupling_eV": 0.79, "spin_orbit_coupling_included": true, "bare_ionisation_energy_eV": 5.62, "bare_electron_affinity_eV": 3.67}, "film": {"formula": "TiSi", "space_group": "Pnma", "lattice_lengths_A": [6.5, 3.627, 4.988], "face": "(110)", "cells_in_the_ending": 1, "outer_planes_before_relaxing": "Ti, Si₂ at 0.6 Å, Ti at 1.1 Å, Ti at 1.6 Å", "on_the_relaxed_bare_face": "each element's outermost atom lies at a depth of 0.0 Å for Ti and 0.0 Å for Si", "note": "The lattice lengths are the unstrained crystal's, and the bare levels the strained film's.", "bare_work_function_eV": 4.14}, "fit": "2 cells of TiSi(110) on 3 of Cu₂O(110), with [1-10] along [1-11], in 76.3 Å² and 208 atoms; the film is strained by +4.1% and −1.3% in the plane and −0.5% along its normal", "values": {"electron_barrier_eV": 0.82, "hole_barrier_eV": 1.13, "work_of_separation_J_per_m2": 2.98, "shortest_distance_across_A": 1.79, "interface_dipole_eV": -0.35}, "standard_errors": {}, "definitions": {"electron_barrier_eV": "The substrate's conduction edge less the Fermi level.", "hole_barrier_eV": "The Fermi level less the substrate's valence edge.", "work_of_separation_J_per_m2": "The energy to part the interface into two relaxed slabs, with the film still strained.", "shortest_distance_across_A": "The shortest distance between an atom of the substrate and one of the film.", "interface_dipole_eV": "How far joining raises the film's levels against the substrate's, from where a common vacuum level puts them."}, "search": ["the learned potential PET-MAD, with D3's dispersion, relaxed 64 placings of 2 pairs of endings, and has a work of separation of 3.14 J/m² for this one", "Cu₂O ends, before relaxing and in one cell of its face, in Cu, Cu₂O₂ at 1.5 Å, Cu₂ at 3.0 Å (the cut goes through a plane of Cu₂, and leaves it partly filled, with Cu)", "TiSi ends, before relaxing and in one cell of its face, in Ti, Si₂ at 0.6 Å, Ti at 1.1 Å, Ti at 1.6 Å"], "other_endings": ["in the same DFT with TiSi ending in Si, Ti at 0.4 Å, Ti at 0.9 Å, Si₂ at 1.4 Å (the cut goes through a plane of Si₂, and leaves it partly filled, with Si), which ranks 0.42 J/m² behind: electron barrier 0.55 eV, hole barrier 1.40 eV, dipole +0.16 eV and work of separation 2.64 J/m², with a bare work function of 4.38 eV for TiSi and Si–O nearest across (its joined cell's furthest atom, of Cu, moved 3.45 Å; less sure, for a rearranged joined cell, a rearranged bare slab and the start of a reaction or of mixing)"], "bonding": "shortest distance across 1.79 Å (Si–O, the film's atom first); contacts within 1.17 times their covalent radii and 0.7 Å of both atoms' shortest: Si–O 1.3 per nm² at 1.79 Å, Ti–O 7.9 per nm² at 1.81–2.21 Å, Si–Cu 19.7 per nm² at 2.24–2.72 Å, Ti–Cu 10.5 per nm² at 2.51–2.94 Å", "structure": {"cell_A": [[4.24, 5.996, 0.0], [-8.48, 5.996, 0.0], [0.0, 0.0, 48.0]], "symbols": "Cu Cu Cu O O Cu Cu Cu Cu O O Cu Cu Cu Cu O O Cu Cu Cu Cu O O Cu Cu Cu Cu O O Cu Cu Cu Cu O O Cu Cu Cu Cu O O Cu Cu Cu Cu O O Cu Cu Cu Cu O O Cu Cu Cu Cu O O Cu Cu Cu Cu O O Cu Cu Cu Cu O O Cu Cu Cu Cu O O Cu Cu Cu Cu O O Cu Cu Cu Cu O O Cu Cu Cu Cu O O Cu Cu Cu Cu O O Cu Cu Cu Cu O O Cu Cu Cu Cu O O Cu Cu Cu Cu O O Cu Cu Cu Cu O O Cu Cu Cu Cu O O Cu Cu Cu Cu O O Cu Cu Cu Cu O O Cu Ti Si Si Ti Ti Si Si Ti Ti Si Si Ti Ti Si Si Ti Ti Si Si Ti Ti Si Si Ti Ti Si Si Ti Ti Si Si Ti Ti Si Si Ti Ti Si Si Ti Ti Si Si Ti Ti Si Si Ti Ti Si Si Ti Ti Si Si Ti Ti Si Si Ti Ti Si Si Ti", "substrate_atoms": 144, "positions_from_the_learned_potential_A": [[-2.42, 9.0, 6.63], [-5.12, 4.6, 7.45], [-0.88, 7.41, 7.44], [-4.19, 9.0, 7.28], [-1.99, 6.0, 7.31], [-3.1, 6.0, 8.76], [-3.32, 8.99, 8.95], [-1.0, 7.51, 10.3], [-5.24, 4.49, 10.3], [-4.19, 6.0, 10.26], [-2.09, 9.0, 10.33], [-3.18, 8.99, 11.78], [-3.18, 6.0, 11.78], [-5.3, 4.5, 13.28], [-1.06, 7.49, 13.28], [-4.24, 8.99, 13.28], [-2.12, 6.0, 13.28], [-3.18, 6.0, 14.78], [-3.18, 8.99, 14.78], [-1.06, 7.49, 16.28], [-5.3, 4.5, 16.28], [-4.24, 6.0, 16.28], [-2.12, 8.99, 16.28], [-3.18, 8.99, 17.78], [-3.18, 6.0, 17.78], [-5.3, 4.5, 19.28], [-1.06, 7.49, 19.28], [-4.24, 8.99, 19.28], [-2.12, 6.0, 19.28], [-3.18, 6.0, 20.78], [-3.18, 8.99, 20.78], [-1.06, 7.49, 22.28], [-5.3, 4.5, 22.28], [-4.24, 6.0, 22.28], [-2.12, 8.99, 22.28], [-3.18, 8.99, 23.77], [-3.18, 6.0, 23.77], [-5.24, 4.59, 25.2], [-0.96, 7.67, 25.2], [-4.23, 8.85, 25.28], [-2.08, 6.18, 25.21], [-3.22, 6.12, 26.65], [-2.85, 9.16, 26.46], [-1.69, 7.79, 28.36], [-3.46, 10.19, 28.61], [-4.24, 5.93, 28.16], [-1.59, 9.79, 27.66], [0.83, 2.92, 29.47], [1.82, 3.0, 6.63], [-5.12, 10.59, 7.45], [-5.12, 7.41, 7.44], [0.05, 3.0, 7.28], [-6.23, 6.0, 7.31], [-7.34, 6.0, 8.76], [0.92, 3.0, 8.95], [-5.24, 7.51, 10.3], [-5.24, 10.48, 10.3], [-8.43, 6.0, 10.26], [-6.33, 9.0, 10.33], [1.06, 3.0, 11.78], [-7.42, 6.0, 11.78], [3.18, 4.5, 13.28], [-5.3, 7.49, 13.28], [-0.0, 3.0, 13.28], [-6.36, 6.0, 13.28], [-7.42, 6.0, 14.78], [1.06, 3.0, 14.78], [-5.3, 7.49, 16.28], [3.18, 4.5, 16.28], [0.0, 0.0, 16.28], [2.12, 3.0, 16.28], [1.06, 3.0, 17.78], [-7.42, 6.0, 17.78], [3.18, 4.5, 19.28], [-5.3, 7.49, 19.28], [-0.0, 3.0, 19.28], [-6.36, 6.0, 19.28], [-7.42, 6.0, 20.78], [1.06, 3.0, 20.78], [-5.3, 7.49, 22.28], [3.18, 4.5, 22.28], [0.0, 0.0, 22.28], [2.12, 3.0, 22.28], [1.06, 3.0, 23.77], [-7.42, 6.0, 23.77], [-5.26, 10.38, 25.23], [-5.37, 7.4, 25.31], [-0.1, 3.06, 25.19], [-6.5, 5.95, 25.39], [-7.83, 6.1, 26.72], [1.2, 3.11, 26.52], [-5.43, 7.47, 28.74], [2.73, 4.88, 28.07], [-0.72, 0.64, 27.87], [-6.19, 9.07, 27.96], [0.92, 7.48, 28.34], [-2.42, 3.0, 6.63], [-0.88, 4.6, 7.45], [-0.88, 1.41, 7.44], [-4.19, 3.0, 7.28], [2.24, 6.0, 7.31], [1.14, 6.0, 8.76], [-3.32, 3.0, 8.95], [-1.0, 1.52, 10.3], [-1.0, 4.49, 10.3], [0.05, 6.0, 10.26], [-2.09, 3.0, 10.33], [-3.18, 3.0, 11.78], [1.06, 6.0, 11.78], [-1.06, 4.5, 13.28], [-1.06, 1.5, 13.28], [-4.24, 3.0, 13.28], [2.12, 6.0, 13.28], [1.06, 6.0, 14.78], [-3.18, 3.0, 14.78], [-1.06, 1.5, 16.28], [-1.06, 4.5, 16.28], [-0.0, 6.0, 16.28], [-2.12, 3.0, 16.28], [-3.18, 3.0, 17.78], [1.06, 6.0, 17.78], [-1.06, 4.5, 19.28], [-1.06, 1.5, 19.28], [-4.24, 3.0, 19.28], [2.12, 6.0, 19.28], [1.06, 6.0, 20.78], [-3.18, 3.0, 20.78], [-1.06, 1.5, 22.28], [-1.06, 4.5, 22.28], [-0.0, 6.0, 22.28], [-2.12, 3.0, 22.28], [-3.18, 3.0, 23.77], [1.06, 6.0, 23.77], [-1.12, 4.6, 25.25], [-1.06, 1.5, 25.05], [-4.08, 3.15, 25.37], [2.23, 5.92, 25.17], [0.83, 5.96, 26.36], [-3.04, 3.54, 27.0], [-0.94, 2.6, 27.62], [-0.83, 4.83, 28.55], [-0.48, 6.49, 27.52], [-4.12, 3.53, 30.16], [-2.81, 5.97, 29.57], [1.5, 3.22, 41.37], [-1.04, 4.13, 41.34], [3.09, 5.14, 41.1], [0.46, 6.1, 40.48], [-7.44, 6.14, 40.03], [-1.49, 1.16, 39.92], [-6.07, 8.16, 39.35], [-0.06, 3.07, 39.0], [2.6, 4.6, 38.53], [0.17, 5.45, 38.09], [-0.19, 0.56, 37.86], [1.48, 7.51, 37.48], [-6.46, 7.51, 36.93], [-0.58, 2.51, 36.56], [-5.11, 9.58, 36.29], [0.91, 4.45, 35.89], [3.59, 5.98, 35.4], [1.14, 6.85, 35.01], [0.81, 1.92, 34.7], [-1.77, 2.89, 34.31], [-5.47, 8.93, 33.85], [0.41, 3.91, 33.44], [-4.13, 10.99, 33.19], [1.87, 5.85, 32.71], [0.36, 1.36, 32.24], [-2.1, 2.25, 31.84], [1.79, 3.36, 31.58], [-0.81, 4.32, 31.24], [-4.54, 10.39, 30.83], [1.27, 5.33, 30.15], [-7.18, 6.39, 29.93], [-1.21, 1.05, 29.7], [-2.73, 6.22, 41.37], [-5.28, 7.13, 41.34], [-1.15, 8.13, 41.1], [-3.78, 9.1, 40.48], [-3.2, 3.15, 40.03], [-5.73, 4.16, 39.92], [-1.83, 5.16, 39.35], [-4.3, 6.06, 39.0], [-1.64, 7.6, 38.53], [-4.07, 8.45, 38.09], [-4.43, 3.56, 37.86], [-2.76, 10.51, 37.48], [-2.22, 4.52, 36.93], [-4.82, 5.51, 36.56], [-0.87, 6.58, 36.29], [-3.33, 7.45, 35.89], [-0.65, 8.97, 35.4], [-3.11, 9.84, 35.02], [-3.42, 4.9, 34.69], [-6.02, 5.88, 34.31], [-1.21, 5.92, 33.87], [-3.84, 6.89, 33.49], [0.12, 7.99, 33.15], [-2.38, 8.83, 32.77], [-3.93, 4.35, 32.15], [-6.39, 5.2, 31.84], [-2.42, 6.4, 31.69], [-5.06, 7.3, 31.36], [-0.27, 7.48, 30.74], [-2.99, 8.36, 30.2], [-2.49, 3.36, 29.39], [-5.26, 4.75, 29.13]], "relaxed_positions_A": [[-2.42, 9.0, 6.63], [-5.12, 4.6, 7.45], [-0.88, 7.41, 7.44], [-4.19, 9.0, 7.28], [-1.99, 6.0, 7.31], [-3.1, 6.0, 8.76], [-3.32, 8.99, 8.95], [-1.0, 7.51, 10.3], [-5.24, 4.49, 10.3], [-4.19, 6.0, 10.26], [-2.09, 9.0, 10.33], [-3.18, 8.99, 11.78], [-3.18, 6.0, 11.78], [-5.3, 4.5, 13.28], [-1.06, 7.49, 13.28], [-4.24, 8.99, 13.28], [-2.12, 6.0, 13.28], [-3.18, 6.0, 14.78], [-3.18, 8.99, 14.78], [-1.06, 7.49, 16.28], [-5.3, 4.5, 16.28], [-4.24, 6.0, 16.28], [-2.12, 8.99, 16.28], [-3.18, 8.99, 17.78], [-3.18, 6.0, 17.78], [-5.3, 4.5, 19.28], [-1.06, 7.49, 19.28], [-4.24, 8.99, 19.28], [-2.12, 6.0, 19.28], [-3.18, 6.0, 20.78], [-3.18, 8.99, 20.78], [-1.06, 7.49, 22.28], [-5.3, 4.5, 22.28], [-4.24, 6.0, 22.28], [-2.12, 8.99, 22.28], [-3.18, 8.99, 23.77], [-3.18, 6.0, 23.77], [-5.26, 4.57, 25.21], [-1.07, 7.58, 25.22], [-4.23, 8.86, 25.24], [-2.23, 6.1, 25.32], [-3.36, 6.0, 26.8], [-2.87, 9.19, 26.45], [-1.69, 7.75, 28.35], [-4.03, 9.24, 28.64], [-4.43, 5.86, 28.31], [-1.53, 9.65, 27.59], [0.83, 2.9, 29.56], [1.82, 3.0, 6.63], [-5.12, 10.59, 7.45], [-5.12, 7.41, 7.44], [0.05, 3.0, 7.28], [-6.23, 6.0, 7.31], [-7.34, 6.0, 8.76], [0.92, 3.0, 8.95], [-5.24, 7.51, 10.3], [-5.24, 10.48, 10.3], [-8.43, 6.0, 10.26], [-6.33, 9.0, 10.33], [1.06, 3.0, 11.78], [-7.42, 6.0, 11.78], [3.18, 4.5, 13.28], [-5.3, 7.49, 13.28], [0.0, 3.0, 13.28], [-6.36, 6.0, 13.28], [-7.42, 6.0, 14.78], [1.06, 3.0, 14.78], [-5.3, 7.49, 16.28], [3.18, 4.5, 16.28], [0.0, 0.0, 16.28], [2.12, 3.0, 16.28], [1.06, 3.0, 17.78], [-7.42, 6.0, 17.78], [3.18, 4.5, 19.28], [-5.3, 7.49, 19.28], [0.0, 3.0, 19.28], [-6.36, 6.0, 19.28], [-7.42, 6.0, 20.78], [1.06, 3.0, 20.78], [-5.3, 7.49, 22.28], [3.18, 4.5, 22.28], [0.0, 0.0, 22.28], [2.12, 3.0, 22.28], [1.06, 3.0, 23.77], [-7.42, 6.0, 23.77], [-5.22, 10.41, 25.14], [-5.36, 7.4, 25.29], [-0.02, 3.11, 25.28], [-6.51, 5.96, 25.4], [-7.79, 6.27, 26.73], [1.32, 3.12, 26.59], [-5.89, 7.35, 28.48], [2.44, 4.83, 28.38], [-0.7, 0.63, 27.93], [-5.6, 9.07, 27.59], [0.85, 7.37, 28.44], [-2.42, 3.0, 6.63], [-0.88, 4.6, 7.45], [-0.88, 1.41, 7.44], [-4.19, 3.0, 7.28], [2.24, 6.0, 7.31], [1.14, 6.0, 8.76], [-3.32, 3.0, 8.95], [-1.0, 1.52, 10.3], [-1.0, 4.49, 10.3], [0.05, 6.0, 10.26], [-2.09, 3.0, 10.33], [-3.18, 3.0, 11.78], [1.06, 6.0, 11.78], [-1.06, 4.5, 13.28], [-1.06, 1.5, 13.28], [-4.24, 3.0, 13.28], [2.12, 6.0, 13.28], [1.06, 6.0, 14.78], [-3.18, 3.0, 14.78], [-1.06, 1.5, 16.28], [-1.06, 4.5, 16.28], [0.0, 6.0, 16.28], [-2.12, 3.0, 16.28], [-3.18, 3.0, 17.78], [1.06, 6.0, 17.78], [-1.06, 4.5, 19.28], [-1.06, 1.5, 19.28], [-4.24, 3.0, 19.28], [2.12, 6.0, 19.28], [1.06, 6.0, 20.78], [-3.18, 3.0, 20.78], [-1.06, 1.5, 22.28], [-1.06, 4.5, 22.28], [0.0, 6.0, 22.28], [-2.12, 3.0, 22.28], [-3.18, 3.0, 23.77], [1.06, 6.0, 23.77], [-1.17, 4.57, 25.36], [-1.04, 1.58, 25.13], [-4.16, 3.06, 25.31], [2.27, 5.97, 25.15], [0.87, 6.03, 26.33], [-3.18, 3.39, 26.97], [-0.99, 2.65, 27.62], [-0.66, 4.85, 28.71], [-0.51, 6.41, 27.47], [-4.15, 3.62, 30.1], [-2.77, 5.94, 29.52], [1.48, 3.22, 41.44], [-1.07, 4.13, 41.41], [3.06, 5.14, 41.18], [0.43, 6.1, 40.56], [-7.47, 6.14, 40.1], [-1.52, 1.16, 39.99], [-6.09, 8.16, 39.42], [-0.08, 3.07, 39.07], [2.58, 4.6, 38.61], [0.14, 5.45, 38.17], [-0.22, 0.56, 37.94], [1.45, 7.51, 37.55], [-6.48, 7.51, 37.0], [-0.6, 2.51, 36.64], [-5.14, 9.58, 36.36], [0.88, 4.45, 35.97], [3.56, 5.98, 35.47], [1.11, 6.86, 35.07], [0.81, 1.95, 34.78], [-1.78, 2.91, 34.37], [-5.47, 8.95, 33.9], [0.41, 3.93, 33.5], [-4.12, 11.03, 33.24], [1.89, 5.9, 32.76], [0.35, 1.43, 32.32], [-2.13, 2.28, 31.87], [1.81, 3.42, 31.63], [-0.84, 4.32, 31.29], [-4.49, 10.45, 30.85], [1.25, 5.37, 30.25], [-7.25, 6.47, 30.04], [-1.23, 1.11, 29.68], [-2.76, 6.22, 41.44], [-5.31, 7.13, 41.41], [-1.18, 8.13, 41.18], [-3.81, 9.1, 40.56], [-3.23, 3.15, 40.1], [-5.76, 4.16, 39.99], [-1.85, 5.16, 39.42], [-4.32, 6.06, 39.07], [-1.66, 7.6, 38.61], [-4.1, 8.45, 38.17], [-4.46, 3.55, 37.94], [-2.78, 10.51, 37.55], [-2.24, 4.52, 37.0], [-4.84, 5.51, 36.64], [-0.9, 6.58, 36.36], [-3.36, 7.45, 35.97], [-0.68, 8.97, 35.47], [-3.13, 9.86, 35.08], [-3.44, 4.92, 34.74], [-6.02, 5.91, 34.37], [-1.23, 5.95, 33.9], [-3.84, 6.91, 33.52], [0.13, 8.03, 33.22], [-2.37, 8.88, 32.82], [-3.92, 4.36, 32.16], [-6.37, 5.27, 31.87], [-2.43, 6.41, 31.68], [-5.06, 7.4, 31.34], [-0.27, 7.55, 30.81], [-2.83, 8.37, 30.32], [-2.53, 3.42, 29.37], [-5.57, 4.6, 29.12]], "largest_force_eV_per_A": 0.047}, "notes_on_the_results": {"warnings": ["Cu₂O's bare levels, and so the dipole, are those of its partly filled plane, and may be far from a real surface's. So may the line-up, where the crystals hardly bond.", "The joined cell has rearranged, moving an atom of Cu in Cu₂O by 3.3 Å, and another search could end elsewhere.", "The crystals have begun to react or mix, and the values include that. These atoms have lost at least half of their shortest bonds to their own crystal, and are bonded to the other: 5 Cu of Cu₂O (from O to Si) and 1 O of Cu₂O (from Cu to Si).", "Alone, the slab of Cu₂O has rearranged, moving an atom of Cu by 2.7 Å. Its bare levels are that slab's, and the work is measured against it."]}, "run_times": ["structure search with the learned potential PET-MAD and D3 (208 atoms): 933 s on 16 vCPUs (AMD EPYC).", "r²SCAN+rVV10 potentials and edges of a bulk crystal in our DFT code (6 atoms): 6 s on 16 vCPUs (AMD EPYC).", "HSE06 band edges of a bulk crystal in our DFT code (6 atoms): 9 s on 16 vCPUs (AMD EPYC).", "r²SCAN+rVV10 relaxation of a slab in our DFT code, 5 runs (64 to 208 atoms): 39 to 1,113 s each on 16 vCPUs (AMD EPYC, Intel Xeon).", "r²SCAN+rVV10 single point of a slab in our DFT code, 2 runs (208 atoms): 431 to 577 s each on 60 vCPUs (Intel Xeon).", "r²SCAN+rVV10 single point of a slab in our DFT code, 3 runs (64 to 144 atoms): 31 to 333 s each on 16 vCPUs (AMD EPYC)."]}